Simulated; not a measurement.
{"property": "segregation of a dopant, solute or vacancy to a planar fault", "host": "Mo", "host_structure": "bcc", "fault": "top of the slip by 1/2[1 1 -1] on (1 1 2)", "guest": "Ga on a site of Mo", "series": ["Guests on sites of Mo at the top of the slip by 1/2[1 1 -1] on (1 1 2) in bcc Mo"], "definition": "A segregation energy is that of the cell with the guest at a site, less that with it at the reference, 11.0 Å from the fault's middle. A negative one means that the fault binds the guest. The crystal has slipped by 0.43 of the vector, where its energy is highest, so a negative one lowers the barrier to slip.", "method": "r²SCAN, with plane waves and PAW, in a fixed periodic cell of 102 sites, in which the faults lie 22 Å apart and the guest 8.9 Å from its images. The learned potential PET-MAD, which knows no charge, relaxed 15 starts, with the guest or its neighbours pushed off each site. r²SCAN relaxed every atom, from each ideal site, keeping each start's symmetry, with each atomic plane's centre held sideways. The plane waves faded out smoothly about a cutoff of 450 eV, with Gaussian smearing of 0.2 eV, and energies are taken to zero width. It was relaxed on 4×4×1 k-points, and its energy is on 7×7×2. The DFT code's search for lower electronic states ran on each final structure, on the coarser mesh, and included magnetic ones. PBEsol and RPBE repeated the main sites as single points on r²SCAN's structures, at 300 and 300 eV. The structures were scaled by 0.993 for PBEsol and 1.008 for RPBE, which brings the pure host to that functional's own volume. There is no spin–orbit coupling, and no vibration or temperature. Neighbours are listed out to 3.33 Å, or to 1.22 times the nearest one's distance if that is more.", "known_errors": "These segregation energies haven't been checked against measurements. Wider or longer cells, or denser k-meshes, moved the energies of ten substitutional solutes in nonmagnetic elemental metals by 0.005 eV (5%) on average, and at most by 0.02. Larger cells weren't tried in compounds. A search with three times the starts and no symmetry changed one of 13 cases drawn at random, none of them an interstitial, by over 0.01 eV. That was Ni in TiN, by 0.06, which can leave its site in several directions. A metal's expansion is an estimate, corrected by the finer mesh's stress and a guessed stiffness, and can differ by 0.05 Å from its relaxed structure's.", "segregation_energy_on_the_site_nearest_the_fault's_middle_eV": {"r2SCAN": -0.674, "PBEsol": -0.632, "RPBE": -0.614}, "agreement": "The methods agree on the sign. They span 0.06, or 9% of their mean size.", "sites": [{"height_ang": -0.75, "segregation_energy_eV": {"r2SCAN": -0.674, "PBEsol": -0.632, "RPBE": -0.614}, "r2SCAN": {"without_the_guest": {"neighbours_ang": "2 Mo at 2.701, 3 Mo at 2.724, 2 Mo at 2.729, 1 Mo at 2.857, 3 Mo at 3.147", "bader_charge_e": -0.03}, "neighbours_ang": "3 Mo at 2.679, 2 Mo at 2.691, 1 Mo at 2.773, 1 Mo at 2.826, 1 Mo at 2.854, 1 Mo at 3.054, 2 Mo at 3.080", "move_off_the_site_ang": 0.07, "bader_charge_e": -0.3, "segregation_on_the_coarser_mesh_eV": -0.673}}, {"height_ang": -2.03, "segregation_energy_eV": {"r2SCAN": -0.271, "PBEsol": -0.226, "RPBE": -0.231}, "r2SCAN": {"without_the_guest": {"neighbours_ang": "1 Mo at 2.715, 4 Mo at 2.727, 2 Mo at 2.730, 1 Mo at 2.857, 1 Mo at 3.139, 4 Mo at 3.150", "bader_charge_e": 0.02}, "neighbours_ang": "2 Mo at 2.755, 4 Mo at 2.760, 1 Mo at 2.778, 1 Mo at 2.793, 2 Mo at 3.104, 1 Mo at 3.116, 2 Mo at 3.128", "move_off_the_site_ang": 0.02, "bader_charge_e": -0.25, "segregation_on_the_coarser_mesh_eV": -0.288}}, {"height_ang": -3.32, "segregation_energy_eV": {"r2SCAN": 0.056}, "r2SCAN": {"without_the_guest": {"neighbours_ang": "1 Mo at 2.715, 3 Mo at 2.722, 4 Mo at 2.730, 1 Mo at 3.139, 3 Mo at 3.145, 2 Mo at 3.152", "bader_charge_e": 0.01}, "neighbours_ang": "1 Mo at 2.743, 2 Mo at 2.750, 2 Mo at 2.758, 1 Mo at 2.763, 2 Mo at 2.768, 1 Mo at 3.064, 1 Mo at 3.096, 2 Mo at 3.112, 2 Mo at 3.121", "move_off_the_site_ang": 0.01, "bader_charge_e": -0.22, "segregation_on_the_coarser_mesh_eV": 0.039}}, {"height_ang": -9.74, "segregation_energy_eV": {"r2SCAN": -0.018}, "r2SCAN": {"without_the_guest": {"neighbours_ang": "7 Mo at 2.728, 1 Mo at 2.732, 5 Mo at 3.150, 1 Mo at 3.154", "bader_charge_e": 0.0}, "neighbours_ang": "5 Mo at 2.759, 3 Mo at 2.763, 1 Mo at 3.110, 3 Mo at 3.116, 2 Mo at 3.120", "move_off_the_site_ang": 0.0, "bader_charge_e": -0.22, "segregation_on_the_coarser_mesh_eV": -0.062}}, {"height_ang": -11.03, "role": "the reference", "stands_at_eV": 0.0, "r2SCAN": {"without_the_guest": {"neighbours_ang": "8 Mo at 2.729, 6 Mo at 3.150", "bader_charge_e": 0.0}, "neighbours_ang": "2 Mo at 2.755, 6 Mo at 2.762, 2 Mo at 3.112, 4 Mo at 3.118", "move_off_the_site_ang": 0.0, "bader_charge_e": -0.22}}], "relaxation_volume_at_the_reference_from_the_cell's_pressure_r2SCAN_ang3": -1.2, "clean_fault_r2SCAN": {"energy_mJ_per_m2": 1591, "expansion_along_the_normal_ang": 0.18, "volume_for_each_site_ang3": 15.77}, "perfect_crystal_r2SCAN": {"space_group": "Im-3m (229)", "unstrained_cell_to_which_the_indices_refer": {"a_ang": 3.151, "b_ang": 3.151, "c_ang": 3.151, "alpha": 90.0, "beta": 90.0, "gamma": 90.0}, "bulk_modulus_at_fixed_shape_and_sites_GPa": 272}, "structures_r2SCAN": {"about": "The atoms are those nearest the guest, in Å from it, with z along the fault's normal.", "cell_ang": [[0.0, -8.912, 0.0], [8.186, 4.456, 0.0], [0.646, -2.228, 22.051]], "at_a_height_of_-0.75_ang": ["Ga 0.000 0.000 0.000", "Mo 0.933 0.001 -2.508", "Mo -0.271 2.185 1.528", "Mo -0.283 -2.185 1.526", "Mo -0.892 -2.241 -1.188", "Mo -0.893 2.245 -1.188", "Mo -2.772 -0.003 0.068", "Mo 2.825 0.006 0.061", "Mo 0.648 0.002 2.780", "Mo -1.797 0.002 -2.469", "Mo 1.811 -2.197 -1.173", "Mo 1.811 2.200 -1.171", "Mo -2.098 0.001 2.888", "Mo 2.491 -2.265 1.594", "Mo 2.493 2.272 1.594", "Mo -2.982 2.227 1.573", "Mo -2.983 -2.225 1.576", "Mo 0.006 -2.232 -3.763", "Mo 0.006 2.236 -3.762", "Mo 3.369 0.001 2.830", "Mo -3.624 -2.217 -1.206", "Mo -3.623 2.220 -1.204", "Mo 3.654 0.001 -2.490", "Mo 0.011 -4.455 0.074", "Mo -1.161 2.229 4.125", "Mo -1.161 -2.226 4.128", "Mo 1.559 -2.226 4.133", "Mo 1.561 2.229 4.134"], "at_the_reference": ["Ga 0.000 0.000 0.000", "Mo 0.913 0.001 -2.600", "Mo -0.913 -0.001 2.600", "Mo 0.911 2.259 1.297", "Mo -0.911 -2.259 -1.297", "Mo 0.911 -2.261 1.299", "Mo -0.911 2.261 -1.299", "Mo 2.764 0.000 0.002", "Mo -2.764 0.000 -0.002", "Mo 1.800 0.000 2.539", "Mo -1.800 0.000 -2.539", "Mo 1.812 -2.198 -1.268", "Mo -1.812 2.198 1.268", "Mo 1.813 2.197 -1.268", "Mo -1.813 -2.197 1.268", "Mo 3.629 -2.229 1.289", "Mo -3.629 2.229 -1.289", "Mo 3.630 2.230 1.290", "Mo -3.630 -2.230 -1.290", "Mo 0.000 -4.456 0.000", "Mo 0.000 -2.236 -3.860", "Mo 0.000 2.236 3.860", "Mo 0.001 2.235 -3.861", "Mo -0.001 -2.235 3.861", "Mo -3.646 0.001 2.573", "Mo 3.646 -0.001 -2.573"]}, "run_times": ["r²SCAN relaxation of the perfect crystal, in the DFT code (1 atoms): 13 s on 8 vCPUs (AMD EPYC).", "r²SCAN single points of the perfect crystal, in the DFT code, in which at least one calculation stopped for want of memory (17 atoms): 650 s on 8 vCPUs (AMD EPYC).", "r²SCAN relaxations and single points along a slip, in the DFT code, 2 runs (17 atoms): 301 to 2,166 s each on 16 vCPUs (AMD EPYC).", "a search of a guest's sites and forms on the learned potential PET-MAD (102 atoms): 41 s on 16 vCPUs (Intel Xeon).", "r²SCAN runs of the wide cell without a guest, in the DFT code, 2 runs (102 atoms): 193 to 820 s each on 16 vCPUs (AMD EPYC, Intel Xeon).", "r²SCAN relaxation and single point of a guest at one site, in the DFT code, 5 runs (102 atoms): 1,117 to 3,465 s each on 16 vCPUs (AMD EPYC, AMD EPYC 9755).", "PBEsol search for the perfect crystal's volume, in the DFT code (1 atoms): 5 s on 8 vCPUs (AMD EPYC).", "PBEsol single points on r²SCAN's structures, in the DFT code, 3 runs (102 atoms): 468 to 1,114 s each on 16 vCPUs (Intel Xeon, Intel Xeon 6975P-C).", "RPBE search for the perfect crystal's volume, in the DFT code (1 atoms): 6 s on 8 vCPUs (AMD EPYC).", "RPBE single points on r²SCAN's structures, in the DFT code, 3 runs (102 atoms): 626 to 794 s each on 16 vCPUs (AMD EPYC 9755, Intel Xeon 6975P-C)."]}